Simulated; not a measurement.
{"material": "P-3m1 CaMg₂Bi₂(0001) on Pn-3m SiC₂N₄(111)", "family": "junctions of semiconductors and insulators", "design": {"substrate": "SiC2N4", "film": "CaMg2Bi2", "fit": 1}, "method": "One abrupt interface between two stoichiometric slabs in vacuum, at 0 K, with the film strained to the substrate. Indices are on the axes of each space group's standard setting. Each crystal was relaxed beforehand in r²SCAN+rVV10 in VASP. The learned potential PET-MAD ranked its faces and endings, and with D3 chose the arrangement, and but for magnetic metals and some other magnets set the film's thinning and inner displacements and each slab's far face, which DFT holds as they are. r²SCAN+rVV10 in our DFT code (PAW, 480 eV, dipole correction) relaxed up to 6 Å on each side of the interface, and the same atoms of each slab alone, for up to three pairs of endings. The values are those of the pair with the highest work of separation less the cost of its two cuts, which is the potential's less what the bare slabs gain in DFT. That pair's bare substrate is then looked up in a table, made once beforehand, of the slabs that this library's calculations relaxed for the same cut of that face. The lowest in the same cell and on the same k-mesh is taken, unless one on another mesh, or in a smaller cell that tiles this one, is clearly lower. Any with more paired anions is passed over. The table's slab is run as it stands, in this cell and on this k-mesh, and here it's 0.50 J/m² lower than the search's own. So the work of separation, the substrate's bare levels and the dipole are that slab's. The bare film is the search's own, and may not be its lowest. The field that carries the joined cell's band edges to the interface is still fitted with the search's own slab. Band edges are those of the unstrained bulk crystals in HSE06, plus any spin–orbit shift, lined up by the atoms' potentials in each slab's middle, and followed to the interface along any field there. The spin–orbit shifts of CaMg₂Bi₂ are HSE06's own, on that build. They're how far the whole zone's edges move, against the mean potential, when the coupling is turned on.", "check_against_measurements": {"summary": "The valence offsets were compared with published measurements on 103 pairs, whatever face was measured, and the conduction offsets on 40, many of them derived from measured gaps. They were 0.91 and 0.93 eV off (root mean square). Half of the valence offsets were within 0.38 eV, but 19 missed by over 1 eV, and the worst by 3.9 eV. Sorted afterwards, those with a face that is said to be made neutral by a partly filled plane, or with a warning of a field, did no better than predicting no change, and those with a gap of over 6 eV were about 1.2 eV off. The work and the dipole are unchecked. About a fifth of the library was added after this comparison: most of its magnets, ordered alloys and semimetals, every crystal of over 24 atoms, and those with Pr, Nd or a noble gas.", "properties": {"valence offset": {"bar": "missed, with a mean error in a change of 0.92 eV, against a bar of 0.35 and 1.76 for predicting no change", "least_change_taken_as_resolved": "0.95 eV"}, "conduction offset": {"bar": "missed, with a mean error in a change of 0.70 eV, against a bar of 0.35 and 1.42 for predicting no change", "least_change_taken_as_resolved": "0.95 eV"}}}, "warnings": ["Nothing tests how far the two crystals would react in time, or whether this interface could be grown. Other faces, endings or oxygen contents can give very different values."], "caution": "Some of these results are doubtful; see the notes after them.", "substrate": {"formula": "SiC2N4", "space_group": "Pn-3m", "lattice_lengths_A": [6.639, 6.639, 6.639], "face": "(111)", "cells_in_the_ending": 1, "outer_planes_before_relaxing": "SiN, N₃ at 0.8 Å, C₄ at 1.2 Å, N₃ at 1.6 Å", "on_the_relaxed_bare_face": "each element's outermost atom lies at a depth of 0.0 Å for N, 0.4 Å for C and 0.8 Å for Si", "hse06_gap_eV": 5.56, "r2scan_rvv10_gap_without_spin_orbit_coupling_eV": 4.79, "spin_orbit_coupling_included": false, "bare_ionisation_energy_eV": null, "bare_electron_affinity_eV": null}, "film": {"formula": "CaMg2Bi2", "space_group": "P-3m1", "lattice_lengths_A": [4.734, 4.734, 7.651], "face": "(0001)", "cells_in_the_ending": 1, "outer_planes_before_relaxing": "Mg, Bi at 1.0 Å, Ca at 2.8 Å", "on_the_relaxed_bare_face": "each element's outermost atom lies at a depth of 0.0 Å for Mg, 0.7 Å for Bi and 2.6 Å for Ca", "note": "The lattice lengths are the unstrained crystal's, and the bare levels the strained film's.", "hse06_gap_eV": 0.5, "r2scan_rvv10_gap_without_spin_orbit_coupling_eV": 1.05, "spin_orbit_coupling_included": true, "bare_ionisation_energy_eV": null, "bare_electron_affinity_eV": null}, "fit": "4 cells of CaMg₂Bi₂(0001) on 1 of SiC₂N₄(111), with [1-210] along [10-1], in 76.4 Å² and 130 atoms; the film is strained by −0.8% and −0.8% in the plane and +0.6% along its normal", "values": {"valence_offset_eV": null, "conduction_offset_eV": null, "work_of_separation_J_per_m2": null, "shortest_distance_across_A": 2.12, "interface_dipole_eV": null, "alignment": null}, "standard_errors": {"valence_offset_eV": null, "conduction_offset_eV": null, "interface_dipole_eV": null}, "definitions": {"valence_offset_eV": "The film's valence edge less the substrate's.", "conduction_offset_eV": "The film's conduction edge less the substrate's.", "work_of_separation_J_per_m2": "The energy to part the interface into two relaxed slabs, with the film still strained.", "shortest_distance_across_A": "The shortest distance between an atom of the substrate and one of the film.", "interface_dipole_eV": "How far joining raises the film's levels against the substrate's, from where a common vacuum level puts them.", "standard_errors": "Rough allowances for tied endings, a field in a slab, charge in r²SCAN's bands or a semimetal's gap on the k-mesh. They aren't statistical, and leave out the method's own error."}, "search": ["SiC₂N₄ ends, before relaxing and in one cell of its face, in SiN, N₃ at 0.8 Å, C₄ at 1.2 Å, N₃ at 1.6 Å", "CaMg₂Bi₂ ends, before relaxing and in one cell of its face, in Mg, Bi at 1.0 Å, Ca at 2.8 Å"], "other_endings": [], "bonding": "shortest distance across 2.12 Å (Mg–N, the film's atom first); contacts within 1.17 times their covalent radii and 0.7 Å of both atoms' shortest: Mg–N 5.2 per nm² at 2.12–2.47 Å, Bi–Si 1.3 per nm² at 2.60 Å", "structure": {"cell_A": [[9.39, 0.0, 0.0], [-4.695, 8.132, 0.0], [0.0, 0.0, 53.76]], "symbols": "N Si N N N C C C C N N N Si N N Si N N N C C C C N N N Si N N Si N N N C C C C N N N Si N N Si N N N C C C C N N N Si N N Si N N N C C C C N N N Si N Mg Bi Ca Bi Mg Mg Bi Ca Bi Mg Mg Bi Ca Bi Mg Mg Bi Ca Bi Mg Mg Bi Ca Bi Mg Mg Bi Ca Bi Mg Mg Bi Ca Bi Mg Mg Bi Ca Bi Mg Mg Bi Ca Bi Mg Mg Bi Ca Bi Mg Mg Bi Ca Bi Mg Mg Bi Ca Bi Mg", "substrate_atoms": 70, "positions_from_the_learned_potential_A": [[8.86, 0.62, 7.16], [-0.16, 5.29, 8.56], [1.47, 5.18, 8.54], [-1.08, 3.93, 8.34], [-0.88, 6.76, 8.56], [9.13, 0.3, 8.28], [2.37, 4.34, 8.64], [7.15, 3.52, 8.44], [-0.58, 7.96, 8.68], [3.31, 3.6, 8.69], [6.02, 3.11, 8.47], [4.3, 0.99, 8.78], [4.57, 2.59, 9.25], [-4.64, 8.08, 9.45], [4.73, 2.71, 10.89], [-4.69, 8.13, 11.07], [-3.33, 7.33, 11.71], [3.33, 7.34, 11.72], [0.01, 1.57, 11.74], [4.69, 2.71, 12.1], [-2.35, 6.78, 12.1], [2.35, 6.78, 12.1], [-0.0, 2.71, 12.1], [-1.37, 6.21, 12.5], [1.37, 6.21, 12.5], [-0.0, 3.84, 12.5], [0.0, 5.42, 13.06], [4.69, 2.71, 13.3], [0.0, 5.42, 14.73], [4.69, 2.71, 14.98], [6.06, 1.92, 15.53], [3.33, 1.92, 15.53], [4.69, 4.29, 15.53], [0.0, 5.42, 15.94], [7.04, 1.36, 15.94], [2.35, 1.36, 15.94], [4.69, 5.42, 15.94], [8.02, 0.79, 16.34], [1.37, 0.79, 16.34], [4.69, 6.55, 16.34], [0.0, 0.0, 16.89], [0.0, 5.42, 17.14], [0.0, 0.0, 18.57], [-0.0, 5.42, 18.81], [1.37, 4.63, 19.37], [-1.37, 4.63, 19.37], [0.0, 7.0, 19.37], [0.0, 0.0, 19.77], [2.35, 4.07, 19.77], [-2.35, 4.07, 19.77], [4.69, -0.0, 19.77], [3.31, 3.51, 20.22], [6.05, 3.52, 20.16], [4.67, 1.13, 20.18], [4.7, 2.71, 20.7], [9.31, 0.05, 20.98], [4.82, 2.74, 22.41], [4.51, 7.44, 22.46], [-3.46, 6.57, 22.8], [3.18, 6.38, 22.67], [8.94, 0.56, 23.66], [4.09, 2.27, 23.26], [-2.37, 6.05, 22.79], [2.32, 5.65, 23.07], [-0.42, 1.8, 23.55], [-1.26, 5.53, 22.76], [1.5, 4.81, 23.47], [-0.43, 2.99, 23.52], [-0.23, 4.7, 23.84], [3.38, 1.86, 24.16], [3.85, 5.47, 46.6], [8.55, 0.05, 45.95], [1.51, 6.83, 43.97], [3.86, 5.47, 42.1], [8.55, 0.05, 41.09], [3.86, 5.47, 39.13], [8.55, 0.05, 38.13], [1.51, 6.82, 36.27], [3.86, 5.47, 34.41], [8.55, 0.05, 33.4], [3.86, 5.47, 31.44], [8.55, 0.04, 30.47], [1.58, 6.82, 28.51], [3.81, 5.46, 26.66], [8.64, 0.09, 25.8], [1.51, 1.4, 46.6], [1.51, 4.11, 45.95], [-0.84, 2.76, 43.97], [1.51, 1.4, 42.1], [1.51, 4.11, 41.09], [1.51, 1.4, 39.13], [1.51, 4.11, 38.13], [-0.84, 2.76, 36.27], [1.51, 1.4, 34.41], [1.51, 4.11, 33.4], [1.51, 1.4, 31.44], [1.5, 4.13, 30.45], [-0.88, 2.77, 28.6], [1.43, 1.48, 27.06], [2.4, 3.43, 25.16], [-0.84, 5.47, 46.6], [3.86, 0.05, 45.95], [-3.18, 6.83, 43.97], [-0.84, 5.47, 42.1], [3.86, 0.05, 41.09], [-0.84, 5.47, 39.13], [3.86, 0.05, 38.13], [-3.18, 6.82, 36.27], [-0.84, 5.47, 34.41], [3.86, 0.05, 33.4], [-0.84, 5.47, 31.44], [3.86, 0.02, 30.42], [-3.23, 6.83, 28.5], [-0.65, 5.52, 26.29], [3.73, 0.45, 25.67], [6.2, 1.4, 46.6], [6.2, 4.11, 45.95], [3.86, 2.76, 43.97], [6.2, 1.4, 42.1], [6.2, 4.11, 41.09], [6.2, 1.4, 39.13], [6.2, 4.11, 38.13], [3.86, 2.76, 36.27], [6.2, 1.4, 34.41], [6.2, 4.11, 33.4], [6.2, 1.4, 31.44], [6.21, 4.13, 30.44], [3.87, 2.78, 28.6], [6.24, 1.37, 26.76], [6.21, 4.11, 26.12]], "relaxed_positions_A": [[8.86, 0.62, 7.16], [-0.16, 5.29, 8.56], [1.47, 5.18, 8.54], [-1.08, 3.93, 8.34], [-0.88, 6.76, 8.56], [9.13, 0.3, 8.28], [2.37, 4.34, 8.64], [7.15, 3.52, 8.44], [-0.58, 7.96, 8.68], [3.31, 3.6, 8.69], [6.02, 3.11, 8.47], [4.3, 0.99, 8.78], [4.57, 2.59, 9.25], [-4.64, 8.08, 9.45], [4.73, 2.71, 10.89], [-4.69, 8.13, 11.07], [-3.33, 7.33, 11.71], [3.33, 7.34, 11.72], [0.01, 1.57, 11.74], [4.69, 2.71, 12.1], [-2.35, 6.78, 12.1], [2.35, 6.78, 12.1], [0.0, 2.71, 12.1], [-1.37, 6.21, 12.5], [1.37, 6.21, 12.5], [0.0, 3.84, 12.5], [0.0, 5.42, 13.06], [4.69, 2.71, 13.3], [0.0, 5.42, 14.73], [4.69, 2.71, 14.98], [6.06, 1.92, 15.53], [3.33, 1.92, 15.53], [4.69, 4.29, 15.53], [0.0, 5.42, 15.94], [7.04, 1.36, 15.94], [2.35, 1.36, 15.94], [4.69, 5.42, 15.94], [8.02, 0.79, 16.34], [1.37, 0.79, 16.34], [4.69, 6.55, 16.34], [0.0, 0.0, 16.89], [0.0, 5.42, 17.14], [0.0, 0.0, 18.57], [0.0, 5.42, 18.81], [1.37, 4.63, 19.37], [-1.37, 4.63, 19.37], [0.0, 7.0, 19.37], [0.0, 0.0, 19.77], [2.35, 4.07, 19.77], [-2.35, 4.07, 19.77], [4.69, 0.0, 19.77], [3.32, 3.49, 20.19], [6.04, 3.51, 20.12], [4.68, 1.13, 20.17], [4.71, 2.72, 20.72], [9.34, 0.03, 20.98], [4.83, 2.76, 22.41], [4.53, 7.43, 22.49], [-3.43, 6.6, 22.82], [3.21, 6.37, 22.61], [8.96, 0.56, 23.64], [4.08, 2.3, 23.25], [-2.36, 6.04, 22.79], [2.32, 5.67, 23.03], [-0.4, 1.81, 23.54], [-1.27, 5.49, 22.75], [1.47, 4.88, 23.43], [-0.4, 2.99, 23.54], [-0.22, 4.71, 23.88], [3.36, 1.9, 24.15], [3.84, 5.47, 46.64], [8.53, 0.04, 45.99], [1.49, 6.82, 44.01], [3.84, 5.46, 42.14], [8.53, 0.04, 41.13], [3.84, 5.46, 39.17], [8.53, 0.04, 38.16], [1.49, 6.82, 36.3], [3.84, 5.46, 34.44], [8.53, 0.04, 33.44], [3.84, 5.46, 31.48], [8.53, 0.04, 30.5], [1.58, 6.82, 28.57], [3.82, 5.47, 26.6], [8.62, 0.09, 25.79], [1.49, 1.4, 46.64], [1.49, 4.11, 45.99], [-0.85, 2.76, 44.01], [1.49, 1.4, 42.14], [1.49, 4.11, 41.13], [1.49, 1.4, 39.17], [1.49, 4.11, 38.16], [-0.86, 2.75, 36.3], [1.49, 1.4, 34.44], [1.49, 4.11, 33.44], [1.49, 1.4, 31.48], [1.48, 4.12, 30.47], [-0.88, 2.74, 28.64], [1.42, 1.44, 27.03], [2.36, 3.43, 25.22], [-0.86, 5.47, 46.64], [3.84, 0.04, 45.99], [-3.2, 6.82, 44.01], [-0.86, 5.46, 42.14], [3.84, 0.04, 41.13], [-0.86, 5.46, 39.17], [3.84, 0.04, 38.16], [-3.2, 6.82, 36.3], [-0.86, 5.46, 34.44], [3.84, 0.04, 33.44], [-0.86, 5.46, 31.48], [3.84, 0.01, 30.44], [-3.31, 6.85, 28.6], [-0.66, 5.55, 26.3], [3.7, 0.45, 25.64], [6.18, 1.4, 46.64], [6.18, 4.11, 45.99], [3.84, 2.76, 44.01], [6.19, 1.4, 42.14], [6.19, 4.11, 41.13], [6.19, 1.4, 39.17], [6.19, 4.11, 38.16], [3.84, 2.75, 36.3], [6.19, 1.4, 34.44], [6.19, 4.11, 33.44], [6.19, 1.4, 31.48], [6.19, 4.13, 30.46], [3.85, 2.76, 28.63], [6.22, 1.37, 26.7], [6.2, 4.11, 26.08]], "largest_force_eV_per_A": 0.046}, "notes_on_the_results": {"warnings": ["The slab of SiC₂N₄ carries a field. The values are less sure for that.", "Alone, the slab of SiC₂N₄ has states deep in its gap, as a face that isn't fully reconstructed does. Its bare levels, the dipole and the work may therefore be far from a real surface's, and so may the line-up where the crystals hardly bond.", "The joined cell has next to no gap in r²SCAN, so the offsets depend on how the states there are filled.", "The joined cell has rearranged, moving an atom of N in SiC₂N₄ by 1.7 Å and an atom of Mg in CaMg₂Bi₂ by 1.2 Å, and another search could end elsewhere.", "Alone, the slab of SiC₂N₄ has rearranged, moving an atom of N by 3.1 Å. Its bare levels are that slab's, and the work is measured against it.", "The method joins the film to the table's slab again only where under 0.5 J/m² of work is left, so this joined cell is the search's own, and may not be the lowest. A lower one would have a higher work, and could have another line-up and dipole.", "The comparison with measurements had each search's own bare slabs and joined cell, so it doesn't test a work that is found this way.", "The comparison with measurements had no search of the whole zone, and took every spin–orbit shift from r²SCAN, so it doesn't test how the edges of CaMg₂Bi₂ are found here."], "why_null": "Values of bare_ionisation_energy_eV, bare_electron_affinity_eV, interface_dipole_eV, valence_offset_eV, conduction_offset_eV, work_of_separation_J_per_m2 and alignment that aren't known to be sound are left out."}, "run_times": ["structure search with the learned potential PET-MAD and D3 (130 atoms): 622 s on 16 vCPUs (AMD EPYC).", "r²SCAN+rVV10 potentials and edges of a bulk crystal in our DFT code, 2 runs (5 to 14 atoms): 5 s each on 16 vCPUs (AMD EPYC).", "HSE06 band edges of a bulk crystal in our DFT code, 2 runs (5 to 14 atoms): 7 to 15 s each on 16 vCPUs (AMD EPYC).", "r²SCAN+rVV10 relaxation of a slab in our DFT code, 3 runs (60 to 130 atoms): 37 to 172 s each on 16 vCPUs (AMD EPYC).", "r²SCAN+rVV10 single point of a slab in our DFT code, 3 runs (60 to 130 atoms): 60 to 228 s each on 16 vCPUs (AMD EPYC).", "r²SCAN+rVV10 single point of the table's slab in our DFT code (70 atoms): 31 s on 16 vCPUs (AMD EPYC).", "HSE06 band edges of SiC₂N₄, at listed points and over the zone, in our DFT code (14 atoms): 13 s on 16 vCPUs (AMD EPYC).", "HSE06 band edges of CaMg₂Bi₂, at listed points and over the zone, in our DFT code (5 atoms): 13 s on 16 vCPUs (AMD EPYC).", "HSE06 band edges of CaMg₂Bi₂ over the zone, without and with spin–orbit coupling, each started from r²SCAN, in our DFT code (5 atoms): 109 s on 16 vCPUs (Intel Xeon)."]}